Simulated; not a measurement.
{"series": "O replaced by 2 X (6.6 per nm², or 8/5 for each (1×1) cell of the unreconstructed face), on bare α-Al₂O₃(1-102)", "what_changes": "the halogen X", "about": "These values are gathered from the members' own records, and the series may have further members that aren't given here. A pair of members is compared in the methods that have both. The methods disagree on it if two put it in opposite orders, each by more than any stated margin, and it's otherwise too close to tell if one is within that margin. Signs are counted likewise. A percentage is null where the mean size is within the margin. Agreement between methods doesn't show that they're right.", "quantities": [{"quantity": "the mean energy of O(surface) + 2 HX(g) → 2 X(surface) + H₂O(g), in eV", "methods_and_checks": ["r²SCAN+rVV10, on the lowest structures that a search on learned potentials and DFT's relaxations found. A mean or a change counts from the starting surface. RPBE, rev-vdW-DF2 and HSE06 are single points on the r²SCAN+rVV10 structures and lattice, and of those only rev-vdW-DF2 has dispersion. The cell keeps the untreated lattice, so a modified layer can be strained. Energies have no zero-point, thermal or spin–orbit terms, and none is a barrier. These values haven't been checked against measurements."], "members": [{"member": "F", "note": "Back bonds broken in the cell, besides those of the atoms that were exchanged: 4. Added atoms that lie beneath a neighbour: 0. Atoms other than H, N, O, S and halogens that lie over 1.2 Å from the starting places that they best match: 3 Al (up to 5.8 Å; 2 lifted by over 1.5 Å, and at most 2.1). New bonds among the surface's own atoms: 3 Al–O.", "r²SCAN+rVV10": -2.33, "RPBE": -1.91, "rev-vdW-DF2": -2.09, "HSE06": -2.1}, {"member": "Cl", "note": "Back bonds broken in the cell, besides those of the atoms that were exchanged: 5. Added atoms that lie beneath a neighbour: 3. Atoms other than H, N, O, S and halogens that lie over 1.2 Å from the starting places that they best match: 5 Al (up to 6.3 Å; 2 lifted by over 1.5 Å, and at most 4.7). New bonds among the surface's own atoms: 3 Al–O.", "r²SCAN+rVV10": -0.64, "RPBE": -0.23, "rev-vdW-DF2": -0.58, "HSE06": -0.44}, {"member": "Br", "note": "Back bonds broken in the cell, besides those of the atoms that were exchanged: 28. Added atoms that lie beneath a neighbour: 1. Atoms other than H, N, O, S and halogens that lie over 1.2 Å from the starting places that they best match: 9 Al (up to 5.5 Å; 5 lifted by over 1.5 Å, and at most 4.8). With so many moved, another matching of the atoms could give far fewer broken and new bonds. New bonds among the surface's own atoms: 8 Al–O.", "r²SCAN+rVV10": -0.41, "RPBE": -0.31, "rev-vdW-DF2": -0.39, "HSE06": -0.32}], "agreement": {"margin": 0.03, "all methods": {"on_each_member's_sign": {"agree": 3, "disagree": 0}, "on_each_pair's_order": {"agree": 2, "disagree": 1}}, "RPBE against r²SCAN+rVV10": {"on_each_member's_sign": {"agree": 3, "disagree": 0}, "on_each_pair's_order": {"agree": 2, "disagree": 1}, "mean_difference": 0.31, "mean_absolute_difference_as_percent_of_the_mean_size": 27.5, "mean_absolute_difference_in_changes_between_members_as_percent_of_their_mean_size": 16.7}, "rev-vdW-DF2 against r²SCAN+rVV10": {"on_each_member's_sign": {"agree": 3, "disagree": 0}, "on_each_pair's_order": {"agree": 3, "disagree": 0}, "mean_difference": 0.107, "mean_absolute_difference_as_percent_of_the_mean_size": 9.5, "mean_absolute_difference_in_changes_between_members_as_percent_of_their_mean_size": 11.5}, "HSE06 against r²SCAN+rVV10": {"on_each_member's_sign": {"agree": 3, "disagree": 0}, "on_each_pair's_order": {"agree": 3, "disagree": 0}, "mean_difference": 0.173, "mean_absolute_difference_as_percent_of_the_mean_size": 15.4, "mean_absolute_difference_in_changes_between_members_as_percent_of_their_mean_size": 7.3}}}, {"quantity": "the rise of the vacuum level over the slab's inside, in eV", "methods_and_checks": ["r²SCAN+rVV10, on the lowest structures that a search on learned potentials and DFT's relaxations found. A mean or a change counts from the starting surface. RPBE, rev-vdW-DF2 and HSE06 are single points on the r²SCAN+rVV10 structures and lattice, and of those only rev-vdW-DF2 has dispersion. The cell keeps the untreated lattice, so a modified layer can be strained. Energies have no zero-point, thermal or spin–orbit terms, and none is a barrier. These values haven't been checked against measurements. A rebuilt layer's shift of levels depends on the structure that its search ended in, which all the methods share. In 76 such layers a second search moved it by a mean 22% (0.24 eV) in r²SCAN+rVV10, and by up to 2 eV, with a change of sign. It moved 78 plain overlayers' shifts by a mean 4%, and seven of those by 0.05 to 0.5 eV."], "members": [{"member": "F", "r²SCAN+rVV10": 1.24, "RPBE": 1.23, "rev-vdW-DF2": 1.16, "HSE06": 1.37}, {"member": "Cl", "r²SCAN+rVV10": 2.34, "RPBE": 2.31, "rev-vdW-DF2": 2.17, "HSE06": 2.43}, {"member": "Br", "r²SCAN+rVV10": 1.83, "RPBE": 1.75, "rev-vdW-DF2": 1.62, "HSE06": 1.88}], "agreement": {"margin": 0.03, "all methods": {"on_each_member's_sign": {"agree": 3, "disagree": 0}, "on_each_pair's_order": {"agree": 3, "disagree": 0}}, "RPBE against r²SCAN+rVV10": {"on_each_member's_sign": {"agree": 3, "disagree": 0}, "on_each_pair's_order": {"agree": 3, "disagree": 0}, "mean_difference": -0.04, "mean_absolute_difference_as_percent_of_the_mean_size": 2.2, "mean_absolute_difference_in_changes_between_members_as_percent_of_their_mean_size": 6.4}, "rev-vdW-DF2 against r²SCAN+rVV10": {"on_each_member's_sign": {"agree": 3, "disagree": 0}, "on_each_pair's_order": {"agree": 3, "disagree": 0}, "mean_difference": -0.153, "mean_absolute_difference_as_percent_of_the_mean_size": 8.5, "mean_absolute_difference_in_changes_between_members_as_percent_of_their_mean_size": 11.8}, "HSE06 against r²SCAN+rVV10": {"on_each_member's_sign": {"agree": 3, "disagree": 0}, "on_each_pair's_order": {"agree": 3, "disagree": 0}, "mean_difference": 0.09, "mean_absolute_difference_as_percent_of_the_mean_size": 5.0, "mean_absolute_difference_in_changes_between_members_as_percent_of_their_mean_size": 7.3}}}, {"quantity": "the energy to take off AlX₃(g), in eV", "methods_and_checks": ["r²SCAN+rVV10. Each value is one local removal from the lowest structure that a search found, with ligands from within 5 Å. What stays behind was only relaxed, so a value is an upper bound, and can jump by several eV between members with the atom that was within reach and how well its hole heals. All the methods share those structures, so their agreement doesn't make such a jump a trend in etching. None has been checked against a measurement. RPBE, rev-vdW-DF2 and HSE06 are single points on the r²SCAN+rVV10 structures and lattice, and of those only rev-vdW-DF2 has dispersion. The cell keeps the untreated lattice, so a modified layer can be strained. Energies have no zero-point, thermal or spin–orbit terms, and none is a barrier."], "members": [{"member": "F", "note": "Bonds cut: 1 Al–O and 2 Al–F. It had 3 of its 3 ligands already.", "r²SCAN+rVV10": 4.28, "RPBE": 2.73, "rev-vdW-DF2": 3.72, "HSE06": 3.6}, {"member": "Cl", "note": "Bonds cut: 2 Al–Cl. It had 3 of its 3 ligands already.", "r²SCAN+rVV10": 1.36, "RPBE": 0.35, "rev-vdW-DF2": 1.23, "HSE06": 0.81}, {"member": "Br", "note": "Bonds cut: 2 Al–Br. It had 3 of its 3 ligands already.", "r²SCAN+rVV10": 1.12, "RPBE": -0.13, "rev-vdW-DF2": 1.06, "HSE06": 0.31}], "agreement": {"margin": 0.03, "all methods": {"on_each_member's_sign": {"agree": 2, "disagree": 1}, "on_each_pair's_order": {"agree": 3, "disagree": 0}}, "RPBE against r²SCAN+rVV10": {"on_each_member's_sign": {"agree": 2, "disagree": 1}, "on_each_pair's_order": {"agree": 3, "disagree": 0}, "mean_difference": -1.27, "mean_absolute_difference_as_percent_of_the_mean_size": 56.4, "mean_absolute_difference_in_changes_between_members_as_percent_of_their_mean_size": 17.1}, "rev-vdW-DF2 against r²SCAN+rVV10": {"on_each_member's_sign": {"agree": 3, "disagree": 0}, "on_each_pair's_order": {"agree": 3, "disagree": 0}, "mean_difference": -0.25, "mean_absolute_difference_as_percent_of_the_mean_size": 11.1, "mean_absolute_difference_in_changes_between_members_as_percent_of_their_mean_size": 15.8}, "HSE06 against r²SCAN+rVV10": {"on_each_member's_sign": {"agree": 3, "disagree": 0}, "on_each_pair's_order": {"agree": 3, "disagree": 0}, "mean_difference": -0.68, "mean_absolute_difference_as_percent_of_the_mean_size": 30.2, "mean_absolute_difference_in_changes_between_members_as_percent_of_their_mean_size": 8.2}}}]}